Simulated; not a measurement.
{"formula": "SnIrS", "space_group": "P2_1/c", "property": "Seebeck coefficient against doping and temperature", "of": {"carriers": "holes"}, "method": {"name": "Boltzmann equation at a constant relaxation time, on HSE06's bands with spin–orbit coupling, as our own script fitted them to its levels and r²SCAN's", "program": "The DFT code and BoltzTraP2 26.3.1", "known_error": "In our tests on 16 doped crystals with gaps under 1 eV in r²SCAN, it missed 66 measured coefficients by 20 μV/K in the median, and nine in ten by under 70."}, "notes": ["BoltzTraP2 interpolated the bands from 471 k-points that symmetry leaves distinct, and misses further points near the edges by about 1 meV.", "Each mass is that of one parabolic band with as many holes and the same conductivity or Seebeck coefficient. Those are of the holes alone, and count the undoped crystal's own among them.", "The values without an axis are for grains of all orientations side by side. In so low a symmetry the axes are the conductivity's principal ones, which are found anew at each doping and temperature.", "While one sign of carrier conducts, the coefficient depends on how the relaxation time changes with energy, and not on its length. The second set of values has scattering in proportion to the density of states, which in doped crystals missed measurements by more, nearly always falling short, and sometimes had the wrong sign.", "Doping only moves the Fermi level in the static crystal's bands, which is crude at 10²¹ per cm³. Phonon drag and polarons are left out, and whether the crystal can be so doped or so heated isn't calculated."], "caution": "Some of these results are doubtful; see the notes after them.", "structure": {"cell": {"a": 6.211, "b": 6.248, "c": 6.449, "beta": 114.25}, "sites": [["Sn", "4e", 0.1676, 0.1368, 0.3192], ["Ir", "4e", 0.2527, 0.5135, 0.2148], ["S", "4e", 0.3457, 0.6226, 0.6179]], "relaxed_in": "r²SCAN", "starting_structure": "a guess, made by putting other elements into a known structure and scaling its cell"}, "values": {"net_doping_per_cm3": [1e+18, 1e+19, 1e+20, 1e+21], "seebeck_coefficient_microvolt_per_K": {"300 K": [400, 211, 76, 32], "600 K": [500, 308, 139, 59], "900 K": [281, 364, 193, 84]}, "seebeck_coefficient_with_scattering_by_density_of_states_microvolt_per_K": {"300 K": [341, 156, 34, -15], "600 K": [432, 240, 78, -17], "900 K": [372, 292, 116, -8]}, "seebeck_coefficient_by_axis_microvolt_per_K": {"best conducting": {"300 K": [402, 213, 77, 28], "600 K": [504, 310, 140, 54], "900 K": [405, 369, 192, 79]}, "second": {"300 K": [400, 211, 75, 58], "600 K": [493, 304, 133, 98], "900 K": [103, 344, 178, 129]}, "third": {"300 K": [387, 198, 64, 21], "600 K": [485, 299, 146, 39], "900 K": [55, 371, 229, 61]}}, "conductivity_over_relaxation_time_1e18_per_ohm_m_s": {"300 K": [0.072, 0.71, 6.2, 39], "600 K": [0.065, 0.64, 5.8, 38], "900 K": [0.12, 0.58, 5.3, 35]}, "conductivity_over_relaxation_time_by_axis_1e18_per_ohm_m_s": {"best conducting": {"300 K": [0.15, 1.4, 13, 81], "600 K": [0.13, 1.3, 12, 77], "900 K": [0.22, 1.2, 11, 71]}, "second": {"300 K": [0.048, 0.47, 4.1, 19], "600 K": [0.043, 0.42, 3.8, 18], "900 K": [0.096, 0.38, 3.3, 18]}, "third": {"300 K": [0.024, 0.23, 1.6, 19], "600 K": [0.019, 0.18, 1.6, 18], "900 K": [0.048, 0.17, 1.6, 17]}}, "undoped_seebeck_coefficient_microvolt_per_K": {"600 K": 134, "900 K": 102}, "undoped_seebeck_coefficient_with_scattering_by_density_of_states_microvolt_per_K": {"600 K": 431, "900 K": 323}, "undoped_seebeck_coefficient_by_axis_microvolt_per_K": {"best conducting": {"600 K": 440, "900 K": 303}, "second": {"600 K": -178, "900 K": -118}, "third": {"600 K": -229, "900 K": -166}}, "undoped_conductivity_over_relaxation_time_1e18_per_ohm_m_s": {"600 K": 0.0054, "900 K": 0.1}, "undoped_conductivity_over_relaxation_time_by_axis_1e18_per_ohm_m_s": {"best conducting": {"600 K": 0.0083, "900 K": 0.16}, "second": {"600 K": 0.0052, "900 K": 0.091}, "third": {"600 K": 0.0026, "900 K": 0.047}}, "undoped_carriers_of_each_sign_per_cm3": {"600 K": 5.1e+16, "900 K": 1.1e+18}, "fermi_level_below_the_valence_band_top_eV": {"300 K": [-0.05, 0.01, 0.14, 0.46], "600 K": [-0.17, -0.05, 0.12, 0.44], "900 K": [-0.27, -0.13, 0.08, 0.41]}, "conductivity_mass_in_electron_masses": {"300 K": [0.39, 0.4, 0.45, 0.72], "600 K": [0.43, 0.44, 0.48, 0.75], "900 K": [0.49, 0.49, 0.53, 0.8]}, "seebeck_mass_in_electron_masses": {"300 K": [0.48, 0.49, 0.56, 1.1], "600 K": [0.54, 0.54, 0.59, 1.0], "900 K": [0.6, 0.6, 0.65, 0.98]}, "highest_power_factor_over_relaxation_time_1e10_W_per_m_K2_s": {"300 K": 3.9, "600 K": 13, "900 K": 25}, "doping_at_that_power_factor_per_cm3": {"300 K": 1e+21, "600 K": 1e+21, "900 K": 1e+21}, "seebeck_coefficient_at_that_power_factor_microvolt_per_K": {"300 K": 32, "600 K": 59, "900 K": 84}, "with_a_coefficient_of_at_least_100_microvolt_per_K": {"highest_power_factor_over_relaxation_time_1e10_W_per_m_K2_s": {"300 K": 3.8, "600 K": 11, "900 K": 24}, "doping_at_that_power_factor_per_cm3": {"300 K": 4e+19, "600 K": 1e+20, "900 K": 6e+20}, "seebeck_coefficient_at_that_power_factor_microvolt_per_K": {"300 K": 121, "600 K": 120, "900 K": 100}}, "gap_of_these_bands_eV": 0.7}, "ground_state": {"method": "r²SCAN", "program": "dft", "energy_above_hull_meV_per_atom": 110, "magnetic_order": "none"}, "notes_on_the_results": {"notes": ["The bands are r²SCAN's, corrected by a fit to HSE06's own levels at 51 k-points. Near the edges the fit misses a point that is left out of it by about 8 meV, on average.", "The bands have a gap of 0.70 eV, against a gap of 0.31 eV in r²SCAN with spin–orbit coupling. HSE06 was made self-consistent on a thin k-mesh, which can widen a narrow gap by about 0.05 eV.", "Within 0.3 eV of their top, the valence bands have maxima at the zone-boundary point k = (0.5, 0, 0) (one valley). Here k is in the reciprocal axes of the conventional cell. Valleys with a barrier of under 15 meV between them count as one.", "The undoped crystal's own electrons and holes change the coefficient by 10 μV/K or more up to 10¹⁸ per cm³ at 900 K, and the second set's often at heavier doping and lower temperature too. Those values hang on the gap, and on giving electrons and holes the same relaxation time.", "The undoped values hang on the gap, and the coefficient above all on the assumption that electrons and holes have the same relaxation time. At 600 K they hold only for a perfect crystal, since a real one's defects can outnumber so few carriers. At 300 K the gap is too wide for the sums to give them.", "The highest power factor is sought among the dopings of 10¹⁷ to 10²¹ per cm³ that give the coefficient the carriers' own sign, and leave the Fermi level within 0.5 eV of the gap. At 300, 600 and 900 K it is still rising at one of those limits. At 300, 600 and 900 K its coefficient is under 100 μV/K in size, so the carriers' own conduction of heat would leave a poor thermoelectric.", "The remaining notes are on the crystal's structure and ground state.", "The crystal lies 110 meV per atom above another structure of this formula, one from our own calculations in space group P2_1/c too but with its atoms arranged differently.", "In r²SCAN, a gap as narrow as this crystal's is often half the real one, or less."]}, "run_times": {"this_property": ["r²SCAN+SOC single point with band energies, 9 runs (12 atoms, 96 k-points): from 17 s (bands at 9 k-points) to 49 s (bands at 101 k-points) on 16 vCPUs (AMD EPYC), summing to 4.8 min.", "Gaussian-process model of a hybrid's correction to the bands, 4 runs: 1 to 2 s each on 4 vCPUs (Intel Xeon), summing to 6 s.", "HSE06+SOC single point with band energies, 3 runs (12 atoms, 20 k-points, light settings): from 93 s (bands at 12 k-points) to 3.3 min (bands at 18 k-points) on 16 vCPUs (AMD EPYC), summing to 6.9 min.", "BoltzTraP2, band interpolation and Boltzmann transport (12 atoms, 8 bands, 471 irreducible k-points): 5 s on 4 vCPUs (Intel Xeon).", "BoltzTraP2, band interpolation and search for valleys (12 atoms, 8 bands, 471 irreducible k-points): 4 s on 4 vCPUs (Intel Xeon).", "Together these used 3.1 vCPU-hours."]}}